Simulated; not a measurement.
{"formula": "Bi14O16(SeO4)5", "space_group": "C2", "property": "band gap", "method": {"name": "HSE06, without phonons or spin–orbit coupling, but for the values that name the coupling", "program": "dft", "known_error": "In our tests on 56 compounds of Tl, Pb or Bi, HSE06 without spin–orbit coupling missed the measured gap by 0.5 eV on average, and was usually too wide."}, "notes": ["The change that spin–orbit coupling makes to the gap is from HSE06 made self-consistent with it.", "HSE06's band edges weren't searched for again with the coupling, so its gap with that may really be narrower.", "In our tests on 16 gaps under 4 eV, HSE06 with the coupling was 0.2 eV narrower than measured on average, and it can be 1 eV narrower in an ionic crystal.", "Coordinates of k are in the reciprocal axes of the conventional cell."], "caution": "The crystal's structure or ground state is in some doubt; see the notes after the results.", "structure": {"cell": {"a": 35.095, "b": 5.72, "c": 8.316, "beta": 101.44}, "sites": [["Bi", "4c", 0.0262, 0.0028, 0.3217], ["Bi", "4c", 0.0513, 0.499, 0.6129], ["Bi", "4c", 0.1021, 0.4945, 0.2621], ["Bi", "4c", 0.1314, 0.9895, 0.5538], ["Bi", "4c", 0.1788, 0.0031, 0.2172], ["Bi", "4c", 0.2107, 0.5707, 0.5323], ["Bi", "4c", 0.2441, 0, 0.8178], ["Se", "2a", 0, 0.4949, 0], ["Se", "4c", 0.0796, 0.0038, 0.938], ["Se", "4c", 0.1682, 0.5238, 0.893], ["O", "2b", 0, 0.2317, 0.5], ["O", "2b", 0, 0.7249, 0.5], ["O", "4c", 0.0132, 0.3366, 0.8538], ["O", "4c", 0.0356, 0.6575, 0.1016], ["O", "4c", 0.0443, 0.8658, 0.8116], ["O", "4c", 0.0669, 0.1319, 0.0991], ["O", "4c", 0.0732, 0.2731, 0.4307], ["O", "4c", 0.0778, 0.7592, 0.4444], ["O", "4c", 0.0967, 0.1939, 0.823], ["O", "4c", 0.1139, 0.8183, 0.0203], ["O", "4c", 0.1344, 0.5819, 0.7304], ["O", "4c", 0.1479, 0.2227, 0.3695], ["O", "4c", 0.1519, 0.7395, 0.3828], ["O", "4c", 0.1575, 0.4089, 0.0602], ["O", "4c", 0.1938, 0.7643, 0.9525], ["O", "4c", 0.1997, 0.9244, 0.6181], ["O", "4c", 0.1992, 0.3426, 0.8296], ["O", "4c", 0.2295, 0.7376, 0.3308], ["O", "4c", 0.232, 0.2197, 0.3066]], "relaxed_in": "r²SCAN", "starting_structure": "a guess, made by putting other elements into another crystal's structure, and relaxing or resizing it with learned potentials"}, "values": {"band_gap_eV": 3.86, "gap_type": "direct", "valence_top_at": "zone-boundary point k = (1, 0, −0.5)", "conduction_bottom_at": "zone-boundary point k = (1, 0, −0.5)", "least_direct_gap_eV": 3.86, "band_gap_with_spin_orbit_eV": 3.44, "least_direct_gap_with_spin_orbit_eV": 3.44}, "ground_state": {"method": "r²SCAN", "program": "dft", "energy_above_hull_meV_per_atom": 0, "band_gap_eV": 3.06, "band_gap_with_spin_orbit_eV": 2.68, "magnetic_order": "none"}, "notes_on_the_results": {"notes": ["The valence bands are as high at a point near k = (0, 0, 0.33), to within 0.01 eV.", "The remaining notes are on the crystal's structure and ground state.", "The ground state's band edges weren't searched for again with spin–orbit coupling, so its gap with that may be too wide."]}, "run_times": {"this_property": ["HSE06 single point with band energies, 2 runs (55 atoms): 97 s (6 k-points, bands at 3 k-points) and 2.7 min (15 k-points, bands at 7 k-points) on 32 vCPUs (AMD EPYC).", "HSE06+SOC single point with band energies (55 atoms, 6 k-points, bands at 3 k-points): 10 min on 32 vCPUs (AMD EPYC).", "Together these used 7.8 vCPU-hours."]}}